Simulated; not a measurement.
{"subject": "Diffusion of B along the (20-21)[1-210] symmetric tilt boundary of Ru (hcp)", "series": ["Solutes and the host's own atoms diffusing along the (20-21)[1-210] symmetric tilt boundary of Ru (hcp), in which the moving element changes", "Diffusion of B along grain boundaries of Ru (hcp), in which the boundary changes", "Diffusion of B along the (20-21)[1-210] symmetric tilt boundary of metals, in which the host changes"], "method": "Plane-wave PAW r²SCAN, at a cutoff of 450 eV, with no spin–orbit coupling, zero-point energy, tunnelling or entropy. The periodic cell has 132 sites and one defect, 8.1 Å from its images. Its size is fixed, as are the atoms at its second boundary, 12.5 Å away. The perfect crystal's cell has 96 sites, and meshes that are about as dense. A learned potential proposed the defect's forms and the hops between them, some of several atoms at once, within about 4.5 Å of the boundary. An optimiser of ours then relaxed on r²SCAN's forces the forms that might be lowest, and the forms and saddles of the lowest routes, aiming at 0.03 eV/Å, on 5 k-points and with a Gaussian smearing of 0.25 eV. Those runs had no spin. Hops in which atoms pass from site to site in a ring round the cell were left out. Each relaxed hop was traced from end to end, in steps that move no atom by more than about 1 Å, so a short one may have no points but its ends and its top. No frequencies were calculated. Each energy is a single point on 33 k-points, with a search for lower electronic states, extrapolated from a smearing of 0.15 eV. There the program solves a few k-points and interpolates to the rest, and the search's trials take a coarser mesh. The other methods are such single points on r²SCAN's deciding structures, on 33 k-points, scaled to their own volume of Ru: PBEsol (360 eV, lengths × 0.9954) and RPBE (360 eV, lengths × 1.0116). Lengths, charges and moments are r²SCAN's. A route is a chain of hops that carries B on without end, at least partly along the named direction, and its migration barrier is its highest point over that defect's lowest form. Each activation energy counts from the lowest state in its own cell, so where the boundary binds the mover it can have a higher one than the crystal and still carry more. An activation energy adds the cost of forming that defect from the lowest state of B in the same cell, with the host's atoms taken from or given to the perfect crystal. B was made to travel only as an interstitial.", "known_errors": "In random cases without a gap, a second search, twice as hard and on another potential, changed the easiest direction's value by 0.03 eV on average (2% of the mean value), and by over 0.1 eV in 4 of 32, and the other direction's by 0.02 eV on average (1% of the mean value), and by over 0.1 eV in 3 of 32. In tests, mostly of metals' grain boundaries, a new search in a cell of about twice the area changed the easiest direction's value by 0.15 eV on average (8% of the mean value), and by over 0.1 eV in 7 of 12, and the other direction's by 0.13 eV on average (6% of the mean value), and by over 0.1 eV in 3 of 11. One ordered boundary or interface at 0 K isn't a real one, which is more disordered and has many routes.", "lab_check": "This sort missed its lab check, of activation energies in metals. Differences between guests in one metal were off by 0.41 eV, or 148% of their measured size. Differences between metals' self-diffusion were off by 0.50 eV, or 54% of their measured size. Most guests' measurements are of the triple product, which includes segregation, and were compared with the route's top over the guest in the perfect crystal. The median of three of our higher-energy boundaries stood for a polycrystal. Each was taken in its easiest direction, though a real polycrystal needs the harder ones too.", "clean_boundary": {"method": "r²SCAN", "crystal": "hcp", "disorientation_deg": 30.73, "energy_J_m2": 1.03, "excess_volume_A": 0.12, "work_of_separation_J_m2": 5.5, "roomiest_hole_radius_A": 2.03, "roomiest_hole_radius_in_the_bulk_A": 1.89, "repeat_in_coincidence_cells": 1, "found_by": "A search of 1,447 trials on interatomic potentials, ranked by the learned PET-MAD, varied the grains' slide, the boundary's number of atoms and its repeat, at the crystal's composition. r²SCAN relaxed the lowest candidates, and this is the lowest of those that ended soundly, or the simplest that ties with it."}, "in_the_perfect_crystal": [{"defect": "B on a site", "searched": {"PET-MAD": {"starts": 5, "forms": 1}, "r²SCAN": {"forms": 1}}, "forms": [{"form": "A", "B": {"neighbours_A": {"Ru": [2.2, 2.2, 2.42, 2.43, 2.51, 2.52]}, "next_atom_beyond_those_A": 2.78, "Voronoi_volume_A3": 12.8, "from_the_nearest_Ru_site_A": 0.63, "Bader_charge_e": -0.16}, "over_the_lowest_form_eV": {"r²SCAN": 0.0}}], "lowest_form_over_the_lowest_state_of_B_here_eV": {"r²SCAN": 1.07, "PBEsol": 1.0, "RPBE": 1.1}}, {"defect": "B as an interstitial", "searched": {"PET-MAD": {"starts": 19, "forms": 2, "paths": 4}, "r²SCAN": {"forms": 1, "paths": 1}}, "forms": [{"form": "A", "B": {"neighbours_A": {"Ru": [2.01, 2.02, 2.02, 2.02, 2.02, 2.02]}, "next_atom_beyond_those_A": 3.33, "Voronoi_volume_A3": 8.2, "Bader_charge_e": -0.12}, "over_the_lowest_form_eV": {"r²SCAN": 0.0}}], "lowest_form_over_the_lowest_state_of_B_here_eV": {"r²SCAN": 0.0, "PBEsol": 0.0, "RPBE": 0.0}, "main_hops": [{"hop": 1, "between_forms": ["A", "A"], "atoms_that_move_A": [["B", 2.13]], "B_at_the_top": {"neighbours_A": {"Ru": [1.87, 1.87, 1.87]}, "next_atom_beyond_those_A": 2.62, "Voronoi_volume_A3": 9.5, "Bader_charge_e": 0.65}, "top_over_its_two_ends_eV": {"r²SCAN": [1.75, 1.75]}, "top_over_the_lowest_form_eV": {"r²SCAN": 1.75}}], "lowest_route_in_any_direction": {"hops_in_a_repeat": 2, "repeat_A": 4.26, "highest_hop": 1, "migration_barrier_eV": {"r²SCAN": 1.75, "PBEsol": 1.81, "RPBE": 1.67}}}], "at_the_boundary": [{"defect": "B on a site", "searched": {"PET-MAD": {"starts": 25, "forms": 8}, "r²SCAN": {"forms": 1}}, "forms": [{"form": "A", "B": {"height_A": 1.68, "neighbours_A": {"Ru": [2.08, 2.25, 2.25, 2.34, 2.34]}, "next_atom_beyond_those_A": 2.61, "Voronoi_volume_A3": 11.2, "from_the_nearest_Ru_site_A": 0.5, "Bader_charge_e": -0.1}, "host_atoms_well_off_their_sites": 1, "over_the_lowest_form_eV": {"r²SCAN": 0.0}}], "lowest_form_over_the_lowest_state_of_B_here_eV": {"r²SCAN": 0.93, "PBEsol": 0.93, "RPBE": 0.93}}, {"defect": "B as an interstitial", "searched": {"PET-MAD": {"starts": 76, "forms": 13, "paths": 74}, "r²SCAN": {"forms": 9, "paths": 6, "further_tops_looked_at": 1}}, "forms": [{"form": "A", "B": {"height_A": 0.0, "neighbours_A": {"Ru": [2.07, 2.07, 2.07, 2.07, 2.11, 2.12, 2.46]}, "next_atom_beyond_those_A": 3.39, "Voronoi_volume_A3": 9.0, "Bader_charge_e": -0.11}, "over_the_lowest_form_eV": {"r²SCAN": 0.0}}, {"form": "B", "B": {"height_A": 0.0, "neighbours_A": {"Ru": [2.06, 2.07, 2.12, 2.12, 2.12, 2.12, 2.56, 2.56]}, "next_atom_beyond_those_A": 3.5, "Voronoi_volume_A3": 8.9, "Bader_charge_e": -0.14}, "over_the_lowest_form_eV": {"r²SCAN": 0.01}}, {"form": "C", "B": {"height_A": 0.0, "neighbours_A": {"Ru": [2.05, 2.05, 2.06, 2.06, 2.06, 2.06]}, "next_atom_beyond_those_A": 3.35, "Voronoi_volume_A3": 9.5, "Bader_charge_e": -0.05}, "over_the_lowest_form_eV": {"r²SCAN": 0.49}}, {"form": "D", "B": {"height_A": 3.41, "neighbours_A": {"Ru": [2.01, 2.02, 2.02, 2.03, 2.03, 2.03]}, "next_atom_beyond_those_A": 3.31, "Voronoi_volume_A3": 8.3, "Bader_charge_e": -0.12}, "over_the_lowest_form_eV": {"r²SCAN": 1.45}}, {"form": "E", "B": {"height_A": 3.98, "neighbours_A": {"Ru": [2.01, 2.01, 2.02, 2.02, 2.02, 2.04]}, "next_atom_beyond_those_A": 3.29, "Voronoi_volume_A3": 8.2, "Bader_charge_e": -0.11}, "over_the_lowest_form_eV": {"r²SCAN": 1.54}}, {"form": "F", "B": {"height_A": 2.87, "neighbours_A": {"Ru": [2.01, 2.01, 2.02, 2.03, 2.03, 2.03]}, "next_atom_beyond_those_A": 3.32, "Voronoi_volume_A3": 8.3, "Bader_charge_e": -0.11}, "over_the_lowest_form_eV": {"r²SCAN": 1.6}}, {"form": "G", "B": {"height_A": 1.77, "neighbours_A": {"Ru": [2.0, 2.0, 2.0, 2.03, 2.04, 2.04]}, "next_atom_beyond_those_A": 3.3, "Voronoi_volume_A3": 8.2, "Bader_charge_e": -0.08}, "over_the_lowest_form_eV": {"r²SCAN": 1.68}}, {"form": "H", "B": {"height_A": 2.31, "neighbours_A": {"Ru": [1.99, 1.99, 1.99, 2.02, 2.04, 2.04]}, "next_atom_beyond_those_A": 3.3, "Voronoi_volume_A3": 8.2, "Bader_charge_e": -0.09}, "over_the_lowest_form_eV": {"r²SCAN": 1.71}}], "lowest_form_over_the_lowest_state_of_B_here_eV": {"r²SCAN": 0.0, "PBEsol": 0.0, "RPBE": 0.0}, "main_hops": [{"hop": 1, "between_forms": ["C", "A"], "atoms_that_move_A": [["B", 1.59]], "B_at_the_top": {"height_A": 0.0, "neighbours_A": {"Ru": [1.98, 1.98, 1.98, 1.98]}, "next_atom_beyond_those_A": 2.55, "Voronoi_volume_A3": 9.6, "Bader_charge_e": 0.03}, "top_over_its_two_ends_eV": {"r²SCAN": [0.48, 0.98]}, "top_over_the_lowest_form_eV": {"r²SCAN": 0.98}}, {"hop": 2, "between_forms": ["F", "D"], "atoms_that_move_A": [["B", 2.04]], "B_at_the_top": {"height_A": 3.15, "neighbours_A": {"Ru": [1.89, 1.91, 1.91]}, "next_atom_beyond_those_A": 2.57, "Voronoi_volume_A3": 9.6, "Bader_charge_e": 0.51}, "top_over_its_two_ends_eV": {"r²SCAN": [1.18, 1.33]}, "top_over_the_lowest_form_eV": {"r²SCAN": 2.78}}, {"hop": 3, "between_forms": ["D", "E"], "atoms_that_move_A": [["B", 2.17]], "B_at_the_top": {"height_A": 3.6, "neighbours_A": {"Ru": [1.87, 1.9, 1.9]}, "next_atom_beyond_those_A": 2.56, "Voronoi_volume_A3": 9.5, "Bader_charge_e": 0.58}, "top_over_its_two_ends_eV": {"r²SCAN": [1.59, 1.5]}, "top_over_the_lowest_form_eV": {"r²SCAN": 3.04}}, {"hop": 4, "between_forms": ["F", "H"], "atoms_that_move_A": [["B", 2.22]], "B_at_the_top": {"height_A": 1.87, "neighbours_A": {"Ru": [1.88, 1.9, 1.97, 2.08, 2.16]}, "next_atom_beyond_those_A": 2.9, "Voronoi_volume_A3": 9.7, "Bader_charge_e": 0.24}, "top_over_its_two_ends_eV": {"r²SCAN": [1.46, 1.34]}, "top_over_the_lowest_form_eV": {"r²SCAN": 3.05}}, {"hop": 5, "between_forms": ["E", "G"], "atoms_that_move_A": [["B", 2.69]], "B_at_the_top": {"height_A": 2.8, "neighbours_A": {"Ru": [1.83, 1.84]}, "next_atom_beyond_those_A": 2.2, "Voronoi_volume_A3": 9.4, "Bader_charge_e": 0.39}, "top_over_its_two_ends_eV": {"r²SCAN": [1.78, 1.63]}, "top_over_the_lowest_form_eV": {"r²SCAN": 3.32}}], "lowest_route_along_[1-210]": {"hops_in_a_repeat": 2, "repeat_A": {"[1-210]": 2.7, "[10-1-4]": 0.0}, "highest_hop": 1, "migration_barrier_eV": {"r²SCAN": 0.98, "PBEsol": 1.01, "RPBE": 0.91}}, "lowest_route_along_[10-1-4]": {"hops_in_a_repeat": 5, "repeat_A": {"[1-210]": 1.35, "[10-1-4]": 8.84}, "highest_hop": 5, "migration_barrier_eV": {"r²SCAN": 3.32, "PBEsol": 3.49, "RPBE": 3.11}}}], "result": {"in the perfect crystal": {"carried_in_r²SCAN_by": "B as an interstitial", "activation_energy_eV": {"r²SCAN": 1.75, "PBEsol": 1.81, "RPBE": 1.67}}, "along [1-210]": {"carried_in_r²SCAN_by": "B as an interstitial", "activation_energy_eV": {"r²SCAN": 0.98, "PBEsol": 1.01, "RPBE": 0.91}}, "along [10-1-4]": {"carried_in_r²SCAN_by": "B as an interstitial", "activation_energy_eV": {"r²SCAN": 3.32, "PBEsol": 3.49, "RPBE": 3.11}}, "segregation_energy_eV_negative_if_bound": {"r²SCAN": -1.56, "PBEsol": -1.64, "RPBE": -1.44}, "easiest_top_over_the_lowest_state_in_the_perfect_crystal_eV": {"r²SCAN": -0.58, "PBEsol": -0.63, "RPBE": -0.53}, "easiest_direction_less_the_perfect_crystal_eV": {"r²SCAN": -0.78, "PBEsol": -0.79, "RPBE": -0.75}, "agreement": "The methods agree on the sign. In r²SCAN, PBEsol and RPBE the activation energy is lower along the boundary. They span 0.04 eV, or 5% of the largest.", "with_the_segregation_energy_counted": {"about": "That difference plus the segregation energy is the change in the activation energy of the flux of B, while it's dilute and in equilibrium with the perfect crystal. A strongly bound one soon fills its sites, and then gains less.", "easiest_direction_less_the_perfect_crystal_eV": {"r²SCAN": -2.34, "PBEsol": -2.44, "RPBE": -2.19}, "agreement": "The methods agree on the sign. In r²SCAN, PBEsol and RPBE that flux has a lower activation energy along the boundary. They span 0.25 eV, or 10% of the largest."}, "log10_rates": {"about": "The common logarithm of (kT/h) exp(−E/kT), per second, with that activation energy as E. The prefactor is assumed, and entropies and correlation are left out, so it may be off by a few powers of ten.", "at_100_C": {"easiest direction": {"r²SCAN": -0.3, "PBEsol": -0.8, "RPBE": 0.6, "spread": 1.4}, "perfect crystal": {"r²SCAN": -10.7, "PBEsol": -11.6, "RPBE": -9.7, "spread": 1.9}}, "at_400_C": {"easiest direction": {"r²SCAN": 5.8, "PBEsol": 5.6, "RPBE": 6.3, "spread": 0.7}, "perfect crystal": {"r²SCAN": 0.0, "PBEsol": -0.4, "RPBE": 0.6, "spread": 1.0}}}}, "structures": {"of": "B as an interstitial, at the boundary, relaxed in r²SCAN", "cell_A": [[8.1123, 0.0, 0.0], [-4.0562, 8.8405, 0.0], [0.0, 0.0, 25.0707]], "boundary_at_z_A": 12.54, "symbols": "Ru Ru Ru Ru Ru Ru Ru Ru Ru Ru Ru Ru Ru Ru Ru Ru Ru Ru Ru Ru Ru Ru Ru Ru Ru Ru Ru Ru Ru Ru Ru Ru Ru Ru Ru Ru Ru Ru Ru Ru Ru Ru Ru Ru Ru Ru Ru Ru Ru Ru Ru Ru Ru Ru Ru Ru Ru Ru Ru Ru Ru Ru Ru Ru Ru Ru Ru Ru Ru Ru Ru Ru Ru Ru Ru Ru Ru Ru Ru Ru Ru Ru Ru Ru Ru Ru Ru Ru Ru Ru Ru Ru Ru Ru Ru Ru Ru Ru Ru Ru Ru Ru Ru Ru Ru Ru Ru Ru Ru Ru Ru Ru Ru Ru Ru Ru Ru Ru Ru Ru Ru Ru Ru Ru Ru Ru Ru Ru Ru Ru Ru Ru B", "lowest_form_A": [[1.35, 8.22, 0.0], [1.35, 1.65, 0.0], [1.35, 4.11, 1.18], [0.0, 6.35, 1.33], [0.0, 6.35, 23.74], [1.35, 4.11, 23.9], [4.06, 8.22, 0.0], [4.06, 1.65, 0.0], [4.06, 4.11, 1.18], [2.7, 6.35, 1.33], [2.7, 6.35, 23.74], [4.06, 4.11, 23.9], [6.76, 8.22, 0.0], [6.76, 1.65, 0.0], [6.76, 4.11, 1.18], [5.41, 6.35, 1.33], [5.41, 6.35, 23.74], [6.76, 4.11, 23.9], [1.35, 0.0, 2.2], [0.0, 2.25, 2.36], [-0.0, 4.71, 3.38], [1.35, 6.99, 3.51], [-0.0, 0.61, 4.47], [1.35, 2.86, 4.65], [1.35, 5.35, 5.61], [0.0, 7.61, 5.79], [1.35, 1.23, 6.71], [0.0, 3.49, 6.9], [-0.0, 5.98, 7.86], [1.35, 8.22, 8.03], [-0.0, 1.84, 8.99], [1.36, 4.13, 9.13], [1.37, 6.6, 10.14], [-0.0, 8.83, 10.32], [1.41, 2.46, 11.16], [-0.0, 4.78, 11.28], [-0.0, 0.62, 12.54], [-0.0, 7.13, 12.54], [-0.0, 4.78, 13.79], [1.41, 2.46, 13.91], [-0.0, 8.83, 14.76], [1.37, 6.6, 14.94], [1.36, 4.13, 15.94], [-0.0, 1.84, 16.08], [1.35, 8.22, 17.04], [-0.0, 5.98, 17.21], [0.0, 3.49, 18.17], [1.35, 1.23, 18.36], [0.0, 7.61, 19.28], [1.35, 5.35, 19.46], [1.35, 2.86, 20.42], [-0.0, 0.61, 20.6], [1.35, 6.99, 21.56], [-0.0, 4.71, 21.69], [-0.0, 2.25, 22.71], [1.35, 0.0, 22.87], [4.05, 0.0, 2.2], [2.7, 2.24, 2.36], [2.7, 4.71, 3.38], [4.06, 6.99, 3.51], [2.7, 0.61, 4.47], [4.06, 2.86, 4.64], [4.05, 5.35, 5.6], [2.7, 7.61, 5.79], [4.05, 1.23, 6.71], [2.71, 3.49, 6.9], [2.7, 5.97, 7.86], [4.06, 8.23, 8.04], [2.72, 1.84, 8.97], [4.05, 4.13, 9.13], [4.05, 6.59, 10.16], [2.7, 8.83, 10.31], [4.05, 2.48, 11.19], [2.71, 4.74, 11.35], [2.72, 0.59, 12.54], [2.7, 7.19, 12.54], [2.71, 4.74, 13.72], [4.05, 2.48, 13.88], [2.7, 8.83, 14.76], [4.05, 6.6, 14.91], [4.06, 4.13, 15.94], [2.72, 1.84, 16.1], [4.06, 8.23, 17.03], [2.7, 5.98, 17.21], [2.71, 3.49, 18.18], [4.05, 1.23, 18.36], [2.7, 7.61, 19.28], [4.05, 5.35, 19.47], [4.06, 2.86, 20.42], [2.7, 0.61, 20.6], [4.06, 6.99, 21.56], [2.7, 4.71, 21.69], [2.7, 2.24, 22.71], [4.05, 0.0, 22.87], [6.76, 0.0, 2.2], [5.41, 2.24, 2.36], [5.41, 4.71, 3.38], [6.76, 6.99, 3.51], [5.41, 0.61, 4.47], [6.76, 2.86, 4.65], [6.76, 5.35, 5.61], [5.41, 7.61, 5.79], [6.76, 1.23, 6.71], [5.41, 3.49, 6.9], [5.4, 5.97, 7.86], [6.76, 8.22, 8.03], [5.39, 1.84, 8.97], [6.75, 4.12, 9.13], [6.74, 6.6, 10.14], [5.41, 8.83, 10.31], [6.69, 2.46, 11.16], [5.4, 4.74, 11.35], [5.38, 0.59, 12.54], [5.4, 7.19, 12.53], [5.4, 4.74, 13.72], [6.69, 2.46, 13.91], [5.41, 8.83, 14.76], [6.74, 6.6, 14.94], [6.75, 4.13, 15.94], [5.39, 1.84, 16.1], [6.76, 8.22, 17.04], [5.4, 5.98, 17.21], [5.41, 3.49, 18.18], [6.76, 1.23, 18.36], [5.41, 7.61, 19.28], [6.76, 5.35, 19.46], [6.76, 2.86, 20.42], [5.41, 0.61, 20.6], [6.76, 6.99, 21.56], [5.41, 4.71, 21.69], [5.41, 2.24, 22.71], [6.76, 0.0, 22.87], [-0.0, 3.08, 12.54]], "top_of_the_easiest_route_A": [[1.35, 8.22, 0.0], [1.35, 1.65, 0.0], [1.35, 4.11, 1.18], [0.0, 6.35, 1.33], [0.0, 6.35, 23.74], [1.35, 4.11, 23.9], [4.06, 8.22, 0.0], [4.06, 1.65, 0.0], [4.06, 4.11, 1.18], [2.7, 6.35, 1.33], [2.7, 6.35, 23.74], [4.06, 4.11, 23.9], [6.76, 8.22, 0.0], [6.76, 1.65, 0.0], [6.76, 4.11, 1.18], [5.41, 6.35, 1.33], [5.41, 6.35, 23.74], [6.76, 4.11, 23.9], [1.35, 0.0, 2.2], [0.0, 2.24, 2.36], [-0.0, 4.71, 3.38], [1.35, 6.99, 3.51], [-0.0, 0.61, 4.47], [1.35, 2.86, 4.65], [1.35, 5.35, 5.6], [0.0, 7.61, 5.79], [1.35, 1.23, 6.71], [-0.0, 3.49, 6.89], [-0.0, 5.97, 7.85], [1.35, 8.23, 8.02], [-0.03, 1.84, 8.96], [1.34, 4.13, 9.12], [1.33, 6.61, 10.12], [-0.0, 8.84, 10.32], [1.29, 2.37, 11.12], [0.02, 4.72, 11.34], [-0.04, 0.57, 12.54], [-0.0, 7.18, 12.54], [0.02, 4.72, 13.73], [1.29, 2.37, 13.95], [-0.0, 8.84, 14.75], [1.33, 6.62, 14.95], [1.34, 4.13, 15.95], [-0.03, 1.84, 16.11], [1.35, 8.23, 17.05], [-0.0, 5.98, 17.22], [-0.0, 3.49, 18.18], [1.35, 1.23, 18.36], [-0.0, 7.61, 19.28], [1.35, 5.35, 19.47], [1.35, 2.86, 20.42], [-0.0, 0.61, 20.6], [1.35, 6.99, 21.56], [0.0, 4.71, 21.69], [0.0, 2.24, 22.71], [1.35, 0.0, 22.87], [4.05, 0.0, 2.2], [2.7, 2.25, 2.36], [2.7, 4.71, 3.38], [4.06, 6.99, 3.51], [2.7, 0.61, 4.47], [4.06, 2.86, 4.65], [4.06, 5.35, 5.6], [2.7, 7.61, 5.79], [4.05, 1.23, 6.71], [2.71, 3.49, 6.9], [2.7, 5.98, 7.85], [4.05, 8.22, 8.02], [2.7, 1.84, 8.99], [4.07, 4.12, 9.13], [4.1, 6.63, 10.11], [2.7, 8.83, 10.32], [4.04, 2.48, 11.19], [2.74, 4.83, 11.22], [2.71, 0.6, 12.54], [2.69, 7.16, 12.54], [2.74, 4.83, 13.85], [4.04, 2.48, 13.88], [2.7, 8.83, 14.76], [4.1, 6.63, 14.96], [4.07, 4.12, 15.94], [2.7, 1.84, 16.08], [4.05, 8.22, 17.05], [2.7, 5.98, 17.22], [2.71, 3.49, 18.17], [4.05, 1.23, 18.36], [2.7, 7.61, 19.28], [4.06, 5.35, 19.47], [4.06, 2.86, 20.42], [2.7, 0.61, 20.6], [4.06, 6.99, 21.56], [2.7, 4.71, 21.69], [2.7, 2.25, 22.71], [4.05, 0.0, 22.87], [6.76, 0.0, 2.2], [5.41, 2.24, 2.36], [5.41, 4.71, 3.38], [6.76, 6.99, 3.51], [5.4, 0.61, 4.47], [6.76, 2.86, 4.64], [6.76, 5.35, 5.6], [5.41, 7.61, 5.79], [6.75, 1.23, 6.7], [5.41, 3.49, 6.89], [5.41, 5.97, 7.85], [6.76, 8.23, 8.04], [5.39, 1.84, 9.0], [6.76, 4.12, 9.14], [6.77, 6.58, 10.16], [5.41, 8.8, 10.3], [6.74, 2.48, 11.2], [5.41, 4.72, 11.35], [5.4, 0.61, 12.54], [5.4, 7.18, 12.53], [5.41, 4.72, 13.72], [6.74, 2.48, 13.87], [5.41, 8.8, 14.77], [6.78, 6.58, 14.91], [6.76, 4.12, 15.94], [5.4, 1.84, 16.07], [6.76, 8.23, 17.03], [5.41, 5.97, 17.22], [5.41, 3.49, 18.18], [6.75, 1.23, 18.36], [5.41, 7.61, 19.28], [6.76, 5.35, 19.47], [6.76, 2.86, 20.43], [5.4, 0.61, 20.6], [6.76, 6.99, 21.56], [5.41, 4.71, 21.69], [5.41, 2.24, 22.71], [6.76, 0.0, 22.87], [1.96, 3.58, 12.54]]}, "run_times": ["search for forms and paths on the learned potential PET-MAD, 11 runs (96 to 133 atoms): 2 to 213 s each on 8 vCPUs (AMD EPYC, Intel Xeon).", "search for forms and paths on the learned potential PET-MAD (133 atoms): 1,103 s on 16 vCPUs (AMD EPYC).", "force constants on the learned potential PET-MAD, from which DFT's optimiser starts, 6 runs (132 to 133 atoms): 42 to 223 s each on 8 vCPUs (AMD EPYC).", "r²SCAN relaxations of forms, paths and saddles in the DFT code, 7 runs (132 to 133 atoms): 12 to 76 s each on one H100.", "r²SCAN single point, with a search for lower electronic states, in the DFT code, 14 runs (132 to 133 atoms): 45 to 54 s each on one H100.", "PBEsol stresses of the perfect crystal, for its lattice, in the DFT code (2 atoms): 13 s on 16 vCPUs (AMD EPYC).", "PBEsol single point, with a search for lower electronic states, in the DFT code, 5 runs (132 to 133 atoms): 21 to 25 s each on one H100.", "RPBE stresses of the perfect crystal, for its lattice, in the DFT code (2 atoms): 13 s on 16 vCPUs (AMD EPYC).", "RPBE single point, with a search for lower electronic states, in the DFT code, 5 runs (132 to 133 atoms): 22 to 23 s each on one H100.", "r²SCAN single point, with a search for lower electronic states, in the DFT code (132 atoms): 42 s on one H200.", "PBEsol single point, with a search for lower electronic states, in the DFT code (132 atoms): 19 s on one H200.", "RPBE single point, with a search for lower electronic states, in the DFT code (132 atoms): 22 s on one H200.", "r²SCAN relaxations of forms, paths and saddles in the DFT code, 3 runs (96 to 97 atoms): 165 to 523 s each on 8 vCPUs (AMD EPYC, Intel Xeon).", "r²SCAN single point, with a search for lower electronic states, in the DFT code, 4 runs (96 to 97 atoms): 660 to 737 s each on 8 vCPUs (AMD EPYC).", "PBEsol single point, with a search for lower electronic states, in the DFT code, 4 runs (96 to 97 atoms): 238 to 326 s each on 8 vCPUs (AMD EPYC).", "RPBE single point, with a search for lower electronic states, in the DFT code, 4 runs (96 to 97 atoms): 251 to 402 s each on 8 vCPUs (AMD EPYC)."]}